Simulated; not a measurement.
{"series": "Cu clusters on bare TiN(111), ending in Ti", "what_changes": "the number of atoms", "about": "These values are gathered from the members' own records, and the series may have further members that aren't given here. A pair of members is compared in the methods that have both. The methods disagree on it if two put it in opposite orders, each by more than any stated margin, and it's otherwise too close to tell if one is within that margin. Signs are counted likewise. A percentage is null where the mean size is within the margin. Agreement between methods doesn't show that they're right.", "quantities": [{"quantity": "binding of the last atom, against a lone adatom, in eV", "methods_and_checks": ["Slab DFT in our DFT code, on the lowest flat and heaped clusters that a search with learned potentials and DFT found. Each semilocal method relaxed those, and any hybrid's or VASP's values are single points. A positive binding is a gain. One that breaks or much stretches a bond of the slab counts as reacted, and is used only where no other was found, or where most clusters react. A cluster is heaped if an atom sits on top of others, or stands over 1.2 Å above one and clearly further from the slab, so an upright one counts. Any other is called flat, and can be tilted, puckered or even three-dimensional. Either may be a saddle. This method missed our own marks against measurements. In r²SCAN+rVV10, dimers' binding on metals had a median error of 47% (0.09 eV; always guessing the measured median gives 34%), too strong in 6 of 14, with the right sign in 10 of 11 changes over 0.1 eV. Lone atoms' binding, nearly all on metals, had a median error of 26% (0.53 eV; always guessing the measured median gives 15%), too strong in 21 of 26, with the right sign in 48 of 62 changes over 0.1 eV. Whether the flat cluster of six is the lower gave the observed wetting in 50 of 59 pairs, and wrongly said 'wets' in 9 and 'does not wet' in 0, while guessing that metals alone are wetted gets 50. No nitride, silica or passivated face was among these. The search can miss a form's lowest cluster, and the slab, its mesh or a sheet's cell can be too small. A search of twice the effort from another seed, on 25 random pairs whose surface mostly stays intact, ended over 0.1 eV lower for 8 of 129 structures and as much higher for 1 (by at most 1.2 eV, or 11% of that one's binding against free atoms). It found 6 forms that the first hadn't, and missed 3. With a denser mesh (and a metal one layer thicker) or a wider sheet, the binding per atom of 12 clusters of four against free atoms moved by at most 0.09 eV (2%). Heaped less flat moved by at most 0.11 eV (10% of its mean size), but for one case whose new search missed the lowest heap, by 2.0 eV."], "members": [{"member": "2 atoms", "note": "Its own record lists doubts.", "PBEsol": 0.23, "r²SCAN+rVV10": 0.28, "RPBE": 0.14}, {"member": "3 atoms", "note": "Its own record lists doubts.", "PBEsol": 0.38, "r²SCAN+rVV10": 0.45, "RPBE": 0.23}, {"member": "4 atoms", "note": "Its own record lists doubts.", "PBEsol": 0.33, "r²SCAN+rVV10": 0.34, "RPBE": 0.19}, {"member": "5 atoms", "note": "Its own record lists doubts.", "PBEsol": 0.37, "r²SCAN+rVV10": 0.37, "RPBE": 0.22}, {"member": "6 atoms", "note": "Its own record lists doubts.", "PBEsol": 0.42, "r²SCAN+rVV10": 0.39, "RPBE": 0.24}], "agreement": {"margin": 0.05, "all methods": {"on_each_member's_sign": {"agree": 5, "disagree": 0}, "on_each_pair's_order": {"agree": 3, "disagree": 0, "too_close_to_tell": 7}}, "r²SCAN+rVV10 against PBEsol": {"on_each_member's_sign": {"agree": 5, "disagree": 0}, "on_each_pair's_order": {"agree": 4, "disagree": 0, "too_close_to_tell": 6}, "mean_difference": 0.02, "mean_absolute_difference_as_percent_of_the_mean_size": 9.2, "mean_absolute_difference_in_changes_between_members_as_percent_of_their_mean_size": 58.1}, "RPBE against PBEsol": {"on_each_member's_sign": {"agree": 5, "disagree": 0}, "on_each_pair's_order": {"agree": 3, "disagree": 0, "too_close_to_tell": 7}, "mean_difference": -0.142, "mean_absolute_difference_as_percent_of_the_mean_size": 41.0, "mean_absolute_difference_in_changes_between_members_as_percent_of_their_mean_size": 44.2}}}, {"quantity": "energy per atom over the bulk metal, in eV", "methods_and_checks": ["Slab DFT in our DFT code, on the lowest flat and heaped clusters that a search with learned potentials and DFT found. Each semilocal method relaxed those, and any hybrid's or VASP's values are single points. A positive binding is a gain. One that breaks or much stretches a bond of the slab counts as reacted, and is used only where no other was found, or where most clusters react. A cluster is heaped if an atom sits on top of others, or stands over 1.2 Å above one and clearly further from the slab, so an upright one counts. Any other is called flat, and can be tilted, puckered or even three-dimensional. Either may be a saddle. This method missed our own marks against measurements. In r²SCAN+rVV10, dimers' binding on metals had a median error of 47% (0.09 eV; always guessing the measured median gives 34%), too strong in 6 of 14, with the right sign in 10 of 11 changes over 0.1 eV. Lone atoms' binding, nearly all on metals, had a median error of 26% (0.53 eV; always guessing the measured median gives 15%), too strong in 21 of 26, with the right sign in 48 of 62 changes over 0.1 eV. Whether the flat cluster of six is the lower gave the observed wetting in 50 of 59 pairs, and wrongly said 'wets' in 9 and 'does not wet' in 0, while guessing that metals alone are wetted gets 50. No nitride, silica or passivated face was among these. The search can miss a form's lowest cluster, and the slab, its mesh or a sheet's cell can be too small. A search of twice the effort from another seed, on 25 random pairs whose surface mostly stays intact, ended over 0.1 eV lower for 8 of 129 structures and as much higher for 1 (by at most 1.2 eV, or 11% of that one's binding against free atoms). It found 6 forms that the first hadn't, and missed 3. With a denser mesh (and a metal one layer thicker) or a wider sheet, the binding per atom of 12 clusters of four against free atoms moved by at most 0.09 eV (2%). Heaped less flat moved by at most 0.11 eV (10% of its mean size), but for one case whose new search missed the lowest heap, by 2.0 eV."], "members": [{"member": "2 atoms", "note": "Its own record lists doubts.", "PBEsol": 0.12, "r²SCAN+rVV10": 0.18, "RPBE": -0.13}, {"member": "3 atoms", "note": "Its own record lists doubts.", "PBEsol": 0.03, "r²SCAN+rVV10": 0.08, "RPBE": -0.18}, {"member": "4 atoms", "note": "Its own record lists doubts.", "PBEsol": 0.0, "r²SCAN+rVV10": 0.05, "RPBE": -0.2}, {"member": "5 atoms", "note": "Its own record lists doubts.", "PBEsol": -0.03, "r²SCAN+rVV10": 0.03, "RPBE": -0.21}, {"member": "6 atoms", "note": "Its own record lists doubts.", "PBEsol": -0.06, "r²SCAN+rVV10": 0.02, "RPBE": -0.23}], "agreement": {"margin": 0.04, "all methods": {"on_each_member's_sign": {"agree": 0, "disagree": 3, "too_close_to_tell": 2}, "on_each_pair's_order": {"agree": 5, "disagree": 0, "too_close_to_tell": 5}}, "r²SCAN+rVV10 against PBEsol": {"on_each_member's_sign": {"agree": 1, "disagree": 0, "too_close_to_tell": 4}, "on_each_pair's_order": {"agree": 6, "disagree": 0, "too_close_to_tell": 4}, "mean_difference": 0.06, "mean_absolute_difference_as_percent_of_the_mean_size": 125.0, "mean_absolute_difference_in_changes_between_members_as_percent_of_their_mean_size": 16.7}, "RPBE against PBEsol": {"on_each_member's_sign": {"agree": 1, "disagree": 1, "too_close_to_tell": 3}, "on_each_pair's_order": {"agree": 5, "disagree": 0, "too_close_to_tell": 5}, "mean_difference": -0.202, "mean_absolute_difference_as_percent_of_the_mean_size": 420.8, "mean_absolute_difference_in_changes_between_members_as_percent_of_their_mean_size": 45.2}}}, {"quantity": "heaped less flat, for the whole cluster (positive if flat is lower), in eV", "methods_and_checks": ["Slab DFT in our DFT code, on the lowest flat and heaped clusters that a search with learned potentials and DFT found. Each semilocal method relaxed those, and any hybrid's or VASP's values are single points. A positive binding is a gain. One that breaks or much stretches a bond of the slab counts as reacted, and is used only where no other was found, or where most clusters react. A cluster is heaped if an atom sits on top of others, or stands over 1.2 Å above one and clearly further from the slab, so an upright one counts. Any other is called flat, and can be tilted, puckered or even three-dimensional. Either may be a saddle. This method missed our own marks against measurements. In r²SCAN+rVV10, dimers' binding on metals had a median error of 47% (0.09 eV; always guessing the measured median gives 34%), too strong in 6 of 14, with the right sign in 10 of 11 changes over 0.1 eV. Lone atoms' binding, nearly all on metals, had a median error of 26% (0.53 eV; always guessing the measured median gives 15%), too strong in 21 of 26, with the right sign in 48 of 62 changes over 0.1 eV. Whether the flat cluster of six is the lower gave the observed wetting in 50 of 59 pairs, and wrongly said 'wets' in 9 and 'does not wet' in 0, while guessing that metals alone are wetted gets 50. No nitride, silica or passivated face was among these. The search can miss a form's lowest cluster, and the slab, its mesh or a sheet's cell can be too small. A search of twice the effort from another seed, on 25 random pairs whose surface mostly stays intact, ended over 0.1 eV lower for 8 of 129 structures and as much higher for 1 (by at most 1.2 eV, or 11% of that one's binding against free atoms). It found 6 forms that the first hadn't, and missed 3. With a denser mesh (and a metal one layer thicker) or a wider sheet, the binding per atom of 12 clusters of four against free atoms moved by at most 0.09 eV (2%). Heaped less flat moved by at most 0.11 eV (10% of its mean size), but for one case whose new search missed the lowest heap, by 2.0 eV."], "members": [{"member": "4 atoms", "note": "Its own record lists doubts.", "PBEsol": 1.33, "r²SCAN+rVV10": 1.33, "RPBE": 1.09}, {"member": "5 atoms", "note": "Its own record lists doubts.", "PBEsol": 1.26, "r²SCAN+rVV10": 1.2, "RPBE": 1.04}, {"member": "6 atoms", "note": "Its own record lists doubts.", "PBEsol": 1.27, "r²SCAN+rVV10": 1.13, "RPBE": 1.04}], "agreement": {"margin": 0.05, "all methods": {"on_each_member's_sign": {"agree": 3, "disagree": 0}, "on_each_pair's_order": {"agree": 0, "disagree": 0, "too_close_to_tell": 3}}, "r²SCAN+rVV10 against PBEsol": {"on_each_member's_sign": {"agree": 3, "disagree": 0}, "on_each_pair's_order": {"agree": 2, "disagree": 0, "too_close_to_tell": 1}, "mean_difference": -0.0667, "mean_absolute_difference_as_percent_of_the_mean_size": 5.2, "mean_absolute_difference_in_changes_between_members_as_percent_of_their_mean_size": null}, "RPBE against PBEsol": {"on_each_member's_sign": {"agree": 3, "disagree": 0}, "on_each_pair's_order": {"agree": 0, "disagree": 0, "too_close_to_tell": 3}, "mean_difference": -0.23, "mean_absolute_difference_as_percent_of_the_mean_size": 17.9, "mean_absolute_difference_in_changes_between_members_as_percent_of_their_mean_size": null}}}]}